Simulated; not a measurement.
{"series": "On MgCl₂(10-14), one Mg atom takes one THF after another", "what_changes": "their number", "about": "These values are gathered from the members' own records, and the series may have further members that aren't given here. A pair of members is compared in the methods that have both. The methods disagree on it if two put it in opposite orders, each by more than any stated margin, and it's otherwise too close to tell if one is within that margin. Signs are counted likewise. A percentage is null where the mean size is within the margin. Agreement between methods doesn't show that they're right.", "quantities": [{"quantity": "the energy to take up the last ligand, in eV", "methods_and_checks": ["A model of a step in thermal atomic layer etching. Materials and reagents are varied systematically, so this pair needn't be a known or workable etch. Each value is the energy of its equation's right side less the left, so a large positive one is a very unfavourable step. What isn't in square brackets is a gas. Each gas is the one written molecule, though some would condense or form dimers, as those of Al and Ga do strongly. Plane-wave PAW DFT, with no zero-point terms. Learned potentials proposed the structures, r²SCAN+rVV10 converged them, and any other method is a single point on those. RPBE has no dispersion term, so can put a state that dispersion binds, as it does a large adsorbed molecule, far too high. This sort of step hasn't been checked against measurements on surfaces. With two or more ligands on the atom, one search alone can miss a far lower form. "], "members": [{"member": "1", "note": "[surface] + THF → [Mg with 1 THF]. THF is tetrahydrofuran.", "r²SCAN+rVV10": -1.18, "HSE06-D3(BJ)": -1.15, "rev-vdW-DF2": -1.07, "RPBE": -0.48, "ωB97M-V": -1.23}, {"member": "2", "note": "[Mg with 1 THF] + THF → [Mg with 2 THF]. THF is tetrahydrofuran. By a learned potential, the surface with 2 THF on its Mg atom is metastable by about 0.6 eV.", "r²SCAN+rVV10": -0.42, "HSE06-D3(BJ)": -0.34, "rev-vdW-DF2": -0.35, "RPBE": 0.53, "ωB97M-V": -0.49}], "agreement": {"margin": 0.03, "all methods but RPBE": {"on_each_member's_sign": {"agree": 2, "disagree": 0}, "on_each_pair's_order": {"agree": 1, "disagree": 0}}, "all methods": {"on_each_member's_sign": {"agree": 1, "disagree": 1}, "on_each_pair's_order": {"agree": 1, "disagree": 0}}, "HSE06-D3(BJ) against r²SCAN+rVV10": {"on_each_member's_sign": {"agree": 2, "disagree": 0}, "on_each_pair's_order": {"agree": 1, "disagree": 0}, "mean_difference": 0.055, "mean_absolute_difference_as_percent_of_the_mean_size": 6.9, "mean_absolute_difference_in_changes_between_members_as_percent_of_their_mean_size": 6.6}, "rev-vdW-DF2 against r²SCAN+rVV10": {"on_each_member's_sign": {"agree": 2, "disagree": 0}, "on_each_pair's_order": {"agree": 1, "disagree": 0}, "mean_difference": 0.09, "mean_absolute_difference_as_percent_of_the_mean_size": 11.2, "mean_absolute_difference_in_changes_between_members_as_percent_of_their_mean_size": 5.3}, "ωB97M-V against r²SCAN+rVV10": {"on_each_member's_sign": {"agree": 2, "disagree": 0}, "on_each_pair's_order": {"agree": 1, "disagree": 0}, "mean_difference": -0.06, "mean_absolute_difference_as_percent_of_the_mean_size": 7.5, "mean_absolute_difference_in_changes_between_members_as_percent_of_their_mean_size": 2.6}, "RPBE against r²SCAN+rVV10": {"on_each_member's_sign": {"agree": 1, "disagree": 1}, "on_each_pair's_order": {"agree": 1, "disagree": 0}, "mean_difference": 0.825, "mean_absolute_difference_as_percent_of_the_mean_size": 103.1, "mean_absolute_difference_in_changes_between_members_as_percent_of_their_mean_size": 32.9}}}, {"quantity": "the energy for the atom to leave with its ligands, in eV", "methods_and_checks": ["A model of a step in thermal atomic layer etching. Materials and reagents are varied systematically, so this pair needn't be a known or workable etch. Each value is the energy of its equation's right side less the left, so a large positive one is a very unfavourable step. What isn't in square brackets is a gas. Each gas is the one written molecule, though some would condense or form dimers, as those of Al and Ga do strongly. Plane-wave PAW DFT, with no zero-point terms. Learned potentials proposed the structures, r²SCAN+rVV10 converged them, and any other method is a single point on those. RPBE has no dispersion term, so can put a state that dispersion binds, as it does a large adsorbed molecule, far too high. This sort of step hasn't been checked against measurements on surfaces. With two or more ligands on the atom, one search alone can miss a far lower form. "], "members": [{"member": "1", "note": "[Mg with 1 THF] → [vacancy] + MgCl₂(THF).", "r²SCAN+rVV10": 3.21, "HSE06-D3(BJ)": 3.31, "rev-vdW-DF2": 2.91, "RPBE": 1.51, "ωB97M-V": 3.28}, {"member": "2", "note": "[Mg with 2 THF] → [vacancy] + MgCl₂(THF)₂. By a learned potential, the surface with 2 THF on its Mg atom is metastable by about 0.6 eV.", "r²SCAN+rVV10": 2.48, "HSE06-D3(BJ)": 2.56, "rev-vdW-DF2": 2.23, "RPBE": 0.36, "ωB97M-V": 2.64}], "agreement": {"margin": 0.03, "all methods but RPBE": {"on_each_member's_sign": {"agree": 2, "disagree": 0}, "on_each_pair's_order": {"agree": 1, "disagree": 0}}, "all methods": {"on_each_member's_sign": {"agree": 2, "disagree": 0}, "on_each_pair's_order": {"agree": 1, "disagree": 0}}, "HSE06-D3(BJ) against r²SCAN+rVV10": {"on_each_member's_sign": {"agree": 2, "disagree": 0}, "on_each_pair's_order": {"agree": 1, "disagree": 0}, "mean_difference": 0.09, "mean_absolute_difference_as_percent_of_the_mean_size": 3.2, "mean_absolute_difference_in_changes_between_members_as_percent_of_their_mean_size": 2.7}, "rev-vdW-DF2 against r²SCAN+rVV10": {"on_each_member's_sign": {"agree": 2, "disagree": 0}, "on_each_pair's_order": {"agree": 1, "disagree": 0}, "mean_difference": -0.275, "mean_absolute_difference_as_percent_of_the_mean_size": 9.7, "mean_absolute_difference_in_changes_between_members_as_percent_of_their_mean_size": 6.8}, "ωB97M-V against r²SCAN+rVV10": {"on_each_member's_sign": {"agree": 2, "disagree": 0}, "on_each_pair's_order": {"agree": 1, "disagree": 0}, "mean_difference": 0.115, "mean_absolute_difference_as_percent_of_the_mean_size": 4.0, "mean_absolute_difference_in_changes_between_members_as_percent_of_their_mean_size": 12.3}, "RPBE against r²SCAN+rVV10": {"on_each_member's_sign": {"agree": 2, "disagree": 0}, "on_each_pair's_order": {"agree": 1, "disagree": 0}, "mean_difference": -1.91, "mean_absolute_difference_as_percent_of_the_mean_size": 67.1, "mean_absolute_difference_in_changes_between_members_as_percent_of_their_mean_size": 57.5}}}, {"quantity": "the energy of the whole removal from this site, in eV", "methods_and_checks": ["A model of a step in thermal atomic layer etching. Materials and reagents are varied systematically, so this pair needn't be a known or workable etch. Each value is the energy of its equation's right side less the left, so a large positive one is a very unfavourable step. What isn't in square brackets is a gas. Each gas is the one written molecule, though some would condense or form dimers, as those of Al and Ga do strongly. Plane-wave PAW DFT, with no zero-point terms. Learned potentials proposed the structures, r²SCAN+rVV10 converged them, and any other method is a single point on those. RPBE has no dispersion term, so can put a state that dispersion binds, as it does a large adsorbed molecule, far too high. This sort of step hasn't been checked against measurements on surfaces. With two or more ligands on the atom, one search alone can miss a far lower form. "], "members": [{"member": "1", "note": "[surface] + THF → [vacancy] + MgCl₂(THF).", "r²SCAN+rVV10": 2.03, "HSE06-D3(BJ)": 2.16, "rev-vdW-DF2": 1.84, "RPBE": 1.03, "ωB97M-V": 2.06}, {"member": "2", "note": "[surface] + 2 THF → [vacancy] + MgCl₂(THF)₂.", "r²SCAN+rVV10": 0.88, "HSE06-D3(BJ)": 1.07, "rev-vdW-DF2": 0.82, "RPBE": 0.41, "ωB97M-V": 0.92}], "agreement": {"margin": 0.03, "all methods but RPBE": {"on_each_member's_sign": {"agree": 2, "disagree": 0}, "on_each_pair's_order": {"agree": 1, "disagree": 0}}, "all methods": {"on_each_member's_sign": {"agree": 2, "disagree": 0}, "on_each_pair's_order": {"agree": 1, "disagree": 0}}, "HSE06-D3(BJ) against r²SCAN+rVV10": {"on_each_member's_sign": {"agree": 2, "disagree": 0}, "on_each_pair's_order": {"agree": 1, "disagree": 0}, "mean_difference": 0.16, "mean_absolute_difference_as_percent_of_the_mean_size": 11.0, "mean_absolute_difference_in_changes_between_members_as_percent_of_their_mean_size": 5.2}, "rev-vdW-DF2 against r²SCAN+rVV10": {"on_each_member's_sign": {"agree": 2, "disagree": 0}, "on_each_pair's_order": {"agree": 1, "disagree": 0}, "mean_difference": -0.125, "mean_absolute_difference_as_percent_of_the_mean_size": 8.6, "mean_absolute_difference_in_changes_between_members_as_percent_of_their_mean_size": 11.3}, "ωB97M-V against r²SCAN+rVV10": {"on_each_member's_sign": {"agree": 2, "disagree": 0}, "on_each_pair's_order": {"agree": 1, "disagree": 0}, "mean_difference": 0.035, "mean_absolute_difference_as_percent_of_the_mean_size": 2.4, "mean_absolute_difference_in_changes_between_members_as_percent_of_their_mean_size": 0.9}, "RPBE against r²SCAN+rVV10": {"on_each_member's_sign": {"agree": 2, "disagree": 0}, "on_each_pair's_order": {"agree": 1, "disagree": 0}, "mean_difference": -0.735, "mean_absolute_difference_as_percent_of_the_mean_size": 50.5, "mean_absolute_difference_in_changes_between_members_as_percent_of_their_mean_size": 46.1}}}, {"quantity": "the energy of the whole removal from the bulk crystal, in eV", "methods_and_checks": ["A model of a step in thermal atomic layer etching. Materials and reagents are varied systematically, so this pair needn't be a known or workable etch. Each value is the energy of its equation's right side less the left, so a large positive one is a very unfavourable step. What isn't in square brackets is a gas. Each gas is the one written molecule, though some would condense or form dimers, as those of Al and Ga do strongly. Plane-wave PAW DFT, with no zero-point terms. Learned potentials proposed the structures, r²SCAN+rVV10 converged them, and any other method is a single point on those. RPBE has no dispersion term, so can put a state that dispersion binds, as it does a large adsorbed molecule, far too high. This sort of step hasn't been checked against measurements on surfaces. With two or more ligands on the atom, one search alone can miss a far lower form. "], "members": [{"member": "1", "note": "[Mg's share of the crystal] + THF → MgCl₂(THF).", "r²SCAN+rVV10": 1.35, "HSE06-D3(BJ)": 1.47, "rev-vdW-DF2": 1.19, "RPBE": 0.57, "ωB97M-V": 1.37}, {"member": "2", "note": "[Mg's share of the crystal] + 2 THF → MgCl₂(THF)₂.", "r²SCAN+rVV10": 0.2, "HSE06-D3(BJ)": 0.38, "rev-vdW-DF2": 0.16, "RPBE": -0.04, "ωB97M-V": 0.23}], "agreement": {"margin": 0.03, "all methods but RPBE": {"on_each_member's_sign": {"agree": 2, "disagree": 0}, "on_each_pair's_order": {"agree": 1, "disagree": 0}}, "all methods": {"on_each_member's_sign": {"agree": 1, "disagree": 1}, "on_each_pair's_order": {"agree": 1, "disagree": 0}}, "HSE06-D3(BJ) against r²SCAN+rVV10": {"on_each_member's_sign": {"agree": 2, "disagree": 0}, "on_each_pair's_order": {"agree": 1, "disagree": 0}, "mean_difference": 0.15, "mean_absolute_difference_as_percent_of_the_mean_size": 19.4, "mean_absolute_difference_in_changes_between_members_as_percent_of_their_mean_size": 5.2}, "rev-vdW-DF2 against r²SCAN+rVV10": {"on_each_member's_sign": {"agree": 2, "disagree": 0}, "on_each_pair's_order": {"agree": 1, "disagree": 0}, "mean_difference": -0.1, "mean_absolute_difference_as_percent_of_the_mean_size": 12.9, "mean_absolute_difference_in_changes_between_members_as_percent_of_their_mean_size": 10.4}, "ωB97M-V against r²SCAN+rVV10": {"on_each_member's_sign": {"agree": 2, "disagree": 0}, "on_each_pair's_order": {"agree": 1, "disagree": 0}, "mean_difference": 0.025, "mean_absolute_difference_as_percent_of_the_mean_size": 3.2, "mean_absolute_difference_in_changes_between_members_as_percent_of_their_mean_size": 0.9}, "RPBE against r²SCAN+rVV10": {"on_each_member's_sign": {"agree": 1, "disagree": 1}, "on_each_pair's_order": {"agree": 1, "disagree": 0}, "mean_difference": -0.51, "mean_absolute_difference_as_percent_of_the_mean_size": 65.8, "mean_absolute_difference_in_changes_between_members_as_percent_of_their_mean_size": 47.0}}}]}